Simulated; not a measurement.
{"material": "Pmc2₁ AlGaN₂(100) [wurtzite (11-20)] on Cmcm Gd₃NbO₇(010)", "family": "junctions of semiconductors and insulators", "design": {"substrate": "Gd3NbO7", "film": "AlGaN2", "fit": 1}, "method": "One abrupt interface between two stoichiometric slabs in vacuum, at 0 K, with the film strained to the substrate. Indices are on the axes of each space group's standard setting. Each crystal was relaxed beforehand in r²SCAN+rVV10 in VASP. The learned potential PET-MAD ranked its faces and endings, and with D3 chose the arrangement, and but for magnetic metals and some other magnets set the film's thinning and inner displacements and each slab's far face, which DFT holds as they are. r²SCAN+rVV10 in our DFT code (PAW, 480 eV, dipole correction) relaxed up to 6 Å on each side of the interface, and the same atoms of each slab alone, for up to three pairs of endings. The values are those of the pair with the highest work of separation less the cost of its two cuts, which is the potential's less what the bare slabs gain in DFT. Band edges are those of the unstrained bulk crystals in HSE06, plus any spin–orbit shift from r²SCAN in VASP, lined up by the atoms' potentials in each slab's middle, and followed to the interface along any field there.", "check_against_measurements": {"summary": "The valence offsets were compared with published measurements on 103 pairs, whatever face was measured, and the conduction offsets on 40, many of them derived from measured gaps. They were 0.91 and 0.93 eV off (root mean square). Half of the valence offsets were within 0.38 eV, but 19 missed by over 1 eV, and the worst by 3.9 eV. Sorted afterwards, those with a face that is said to be made neutral by a partly filled plane, or with a warning of a field, did no better than predicting no change, and those with a gap of over 6 eV were about 1.2 eV off. The work and the dipole are unchecked. About a fifth of the library was added after this comparison: most of its magnets, ordered alloys and semimetals, every crystal of over 24 atoms, and those with Pr, Nd or a noble gas.", "properties": {"valence offset": {"bar": "missed, with a mean error in a change of 0.92 eV, against a bar of 0.35 and 1.76 for predicting no change", "least_change_taken_as_resolved": "0.95 eV"}, "conduction offset": {"bar": "missed, with a mean error in a change of 0.70 eV, against a bar of 0.35 and 1.42 for predicting no change", "least_change_taken_as_resolved": "0.95 eV"}}}, "known_limit": "Where our DFT code holds a lanthanide's 4f shell in the core, it uses pslibrary's PAW files with an added f projector. That projector was set by agreement with VASP, so a repeat in VASP isn't wholly independent.", "warnings": ["Under this face, AlGaN₂'s ordered cell has planes with unlike shares of Ga and Al, where a random alloy's are alike. So its bare levels and the values belong to this ordering and ending, and needn't be the alloy's.", "The 4f electrons of Gd are held in the core, as for a trivalent atom, by pslibrary's PAW files with an added f projector that was set by agreement with VASP.", "AlGaN₂ is a small ordered cell, which stands for a crystal whose mixed atoms are usually disordered. Its gap and band edges may differ from a random one's by a few tenths of an eV.", "Nothing tests how far the two crystals would react in time, or whether this interface could be grown. Other faces, endings or oxygen contents can give very different values."], "caution": "Some of these results are doubtful; see the notes after them.", "substrate": {"formula": "Gd3NbO7", "space_group": "Cmcm", "lattice_lengths_A": [7.429, 10.543, 7.512], "face": "(010)", "cells_in_the_ending": 1, "outer_planes_before_relaxing": "O, Gd₂ at 1.4 Å, O₅ at 2.5 Å (the cut goes through a plane of O₆, and leaves it partly filled, with O)", "on_the_relaxed_bare_face": "each element's outermost atom lies at a depth of 0.0 Å for O, 1.3 Å for Gd and 3.5 Å for Nb", "hse06_gap_eV": 4.26, "r2scan_rvv10_gap_without_spin_orbit_coupling_eV": 3.24, "spin_orbit_coupling_included": true, "bare_ionisation_energy_eV": 6.94, "bare_electron_affinity_eV": 2.69}, "film": {"formula": "AlGaN2", "space_group": "Pmc2_1", "lattice_lengths_A": [3.141, 5.435, 5.088], "face": "(100)", "cells_in_the_ending": 1, "outer_planes_before_relaxing": "Al₂N₂, Ga₂N₂ at 1.6 Å", "on_the_relaxed_bare_face": "each element's outermost atom lies at a depth of 0.0 Å for N, 0.2 Å for Al and 1.5 Å for Ga", "note": "The lattice lengths are the unstrained crystal's, and the bare levels the strained film's.", "hse06_gap_eV": 4.39, "r2scan_rvv10_gap_without_spin_orbit_coupling_eV": 3.55, "spin_orbit_coupling_included": true, "bare_ionisation_energy_eV": 6.72, "bare_electron_affinity_eV": 2.33}, "fit": "2 cells of AlGaN₂(100) on 1 of Gd₃NbO₇(010), with [011] along [100], in 55.8 Å² and 184 atoms; the film is strained by +3.9% and −2.9% in the plane and +0.2% along its normal", "values": {"valence_offset_eV": -0.12, "conduction_offset_eV": 0.01, "work_of_separation_J_per_m2": 1.48, "shortest_distance_across_A": 1.73, "interface_dipole_eV": -0.34, "alignment": "between types I and II, as the two conduction edges are nearly level"}, "standard_errors": {}, "definitions": {"valence_offset_eV": "The film's valence edge less the substrate's.", "conduction_offset_eV": "The film's conduction edge less the substrate's.", "work_of_separation_J_per_m2": "The energy to part the interface into two relaxed slabs, with the film still strained.", "shortest_distance_across_A": "The shortest distance between an atom of the substrate and one of the film.", "interface_dipole_eV": "How far joining raises the film's levels against the substrate's, from where a common vacuum level puts them."}, "search": ["the learned potential PET-MAD, with D3's dispersion, relaxed 32 placings of 2 pairs of endings, and has a work of separation of 1.56 J/m² for this one", "Gd₃NbO₇ ends, before relaxing and in one cell of its face, in O, Gd₂ at 1.4 Å, O₅ at 2.5 Å (the cut goes through a plane of O₆, and leaves it partly filled, with O)", "AlGaN₂ ends, before relaxing and in one cell of its face, in Al₂N₂, Ga₂N₂ at 1.6 Å", "AlGaN₂'s indices are on its ordered cell's axes, and its (100) is the (11-20) face of its parent wurtzite", "the potential has no spin, and was given Y in place of Gd"], "other_endings": ["in the same DFT with AlGaN₂ ending in Ga₂N₂, Al₂N₂ at 1.6 Å, which ranks 0.18 J/m² behind: valence offset −0.32 eV, conduction offset −0.19 eV, dipole −0.26 eV and work of separation 1.29 J/m², with a bare ionisation energy of 7.00 eV for AlGaN₂ and Ga–O nearest across (its joined cell's furthest atom, of O, moved 0.97 Å)"], "bonding": "shortest distance across 1.73 Å (Al–O, the film's atom first); contacts within 1.17 times their covalent radii and 0.7 Å of both atoms' shortest: Al–O 1.8 per nm² at 1.73 Å, N–Gd 3.6 per nm² at 2.49–2.50 Å", "structure": {"cell_A": [[7.429, 0.0, 0.0], [0.0, 7.512, 0.0], [0.0, 0.0, 56.0]], "symbols": "O Gd Gd O O O O O O Gd Gd Nb Nb O O O O O O O Gd Gd Gd Gd O O O O O O O Gd Gd Nb Nb O O O O O O O Gd Gd Gd Gd O O O O O O O Gd Gd Nb Nb O O O O O O O Gd Gd Gd Gd O O O O O O O Gd Gd Nb Nb O O O O O O Gd Gd O Ga Ga N N Al Al N N Ga Ga N N Al Al N N Ga Ga N N Al Al N N Ga Ga N N Al Al N N Ga Ga N N Al Al N N Ga Ga N N Al Al N N Ga Ga N N Al Al N N Ga Ga N N Al Al N N Ga Ga N N Al Al N N Ga Ga N N Al Al N N Ga Ga N N Al Al N N Ga Ga N N Al Al N N", "substrate_atoms": 88, "positions_from_the_learned_potential_A": [[7.34, 5.63, 7.49], [5.76, 5.65, 8.82], [1.55, 5.61, 8.75], [3.64, 5.62, 9.52], [5.79, 0.14, 9.85], [5.8, 3.64, 9.81], [1.54, 0.11, 9.75], [1.53, 3.6, 9.77], [7.4, 5.63, 10.4], [3.73, 3.89, 11.07], [3.46, 7.41, 11.02], [7.41, 3.69, 10.93], [7.36, 0.06, 10.94], [7.43, 1.88, 11.71], [1.55, 7.33, 12.31], [1.43, 4.0, 12.34], [6.2, 7.24, 12.45], [5.97, 3.97, 12.36], [3.72, 1.88, 12.12], [3.73, 5.66, 12.38], [1.72, 1.89, 13.41], [5.71, 1.87, 13.41], [1.94, 5.66, 13.77], [5.48, 5.61, 13.8], [0.0, 1.88, 14.79], [0.0, 5.63, 14.85], [2.26, 0.24, 14.92], [2.26, 3.52, 14.92], [5.17, 0.24, 14.92], [5.17, 3.52, 14.92], [3.71, 5.63, 15.52], [0.0, 3.76, 16.22], [0.0, 0.0, 16.22], [3.71, 3.76, 16.22], [3.71, 0.0, 16.22], [3.71, 1.88, 16.92], [5.17, 7.27, 17.52], [5.17, 3.99, 17.52], [2.26, 7.27, 17.52], [2.26, 3.99, 17.52], [0.0, 1.88, 17.59], [0.0, 5.63, 17.65], [5.44, 1.88, 18.66], [1.99, 1.88, 18.66], [5.7, 5.63, 19.05], [1.72, 5.63, 19.05], [3.71, 1.88, 20.06], [3.71, 5.63, 20.13], [5.97, 0.24, 20.19], [5.97, 3.52, 20.19], [1.46, 0.24, 20.19], [1.46, 3.52, 20.19], [0.0, 5.63, 20.79], [3.71, 3.76, 21.49], [3.71, 0.0, 21.49], [0.0, 3.76, 21.49], [0.0, 0.0, 21.49], [0.0, 1.88, 22.19], [1.46, 7.27, 22.8], [1.46, 3.99, 22.8], [5.97, 7.27, 22.8], [5.97, 3.99, 22.8], [3.71, 1.88, 22.86], [3.71, 5.63, 22.92], [1.76, 1.87, 23.88], [5.64, 1.91, 23.97], [2.0, 5.61, 24.29], [5.43, 5.64, 24.32], [0.03, 1.97, 25.26], [0.01, 5.63, 25.54], [2.18, 0.21, 25.37], [2.58, 3.47, 25.18], [5.21, 0.25, 25.56], [5.24, 3.59, 25.38], [3.68, 5.66, 26.02], [7.13, 3.68, 26.68], [0.21, 0.16, 26.5], [3.62, 3.8, 26.77], [3.68, 7.43, 26.87], [3.67, 1.88, 27.32], [4.84, 7.29, 28.32], [5.23, 3.9, 27.9], [2.01, 7.44, 27.95], [1.95, 3.88, 27.74], [7.28, 1.84, 28.06], [5.28, 1.86, 29.01], [1.89, 1.94, 28.92], [3.59, 2.68, 30.03], [2.48, 1.36, 48.34], [1.64, 5.98, 48.34], [3.61, 2.81, 48.51], [3.06, 7.13, 48.51], [3.49, 3.89, 47.0], [0.43, 3.24, 47.0], [4.84, 5.26, 46.98], [1.77, 4.61, 46.98], [2.27, 1.39, 45.38], [1.67, 5.76, 45.38], [3.64, 2.85, 45.4], [3.11, 7.15, 45.4], [3.51, 3.89, 43.83], [0.42, 3.26, 43.83], [4.85, 5.27, 43.83], [1.79, 4.62, 43.83], [2.27, 1.39, 42.26], [1.67, 5.76, 42.26], [3.64, 2.84, 42.26], [3.1, 7.16, 42.26], [3.52, 3.89, 40.69], [0.42, 3.26, 40.69], [4.85, 5.27, 40.69], [1.79, 4.62, 40.69], [2.27, 1.39, 39.11], [1.67, 5.76, 39.11], [3.64, 2.84, 39.11], [3.1, 7.16, 39.11], [3.52, 3.89, 37.54], [0.42, 3.26, 37.54], [4.85, 5.27, 37.54], [1.79, 4.62, 37.54], [2.28, 1.4, 35.96], [1.68, 5.76, 35.97], [3.65, 2.84, 35.97], [3.1, 7.16, 35.96], [3.52, 3.89, 34.4], [0.43, 3.26, 34.45], [4.86, 5.28, 34.4], [1.79, 4.63, 34.4], [2.32, 1.41, 32.77], [1.7, 5.75, 32.77], [3.65, 2.84, 32.85], [3.12, 7.17, 32.77], [3.51, 3.93, 31.23], [0.63, 3.28, 31.59], [4.84, 5.21, 31.27], [1.78, 4.59, 31.28], [6.2, 5.12, 48.34], [5.35, 2.22, 48.34], [7.32, 6.56, 48.51], [6.78, 3.37, 48.51], [7.2, 0.14, 47.0], [4.14, 6.99, 47.0], [1.13, 1.51, 46.98], [5.49, 0.86, 46.98], [5.99, 5.15, 45.38], [5.38, 2.01, 45.38], [7.35, 6.61, 45.4], [6.82, 3.39, 45.4], [7.23, 0.13, 43.83], [4.14, 7.02, 43.83], [1.13, 1.52, 43.83], [5.5, 0.86, 43.83], [5.98, 5.15, 42.26], [5.39, 2.01, 42.26], [7.36, 6.59, 42.26], [6.81, 3.4, 42.26], [7.23, 0.13, 40.69], [4.14, 7.02, 40.69], [1.14, 1.52, 40.69], [5.51, 0.87, 40.69], [5.98, 5.15, 39.11], [5.39, 2.01, 39.11], [7.36, 6.59, 39.11], [6.81, 3.4, 39.11], [7.23, 0.13, 37.54], [4.14, 7.02, 37.54], [1.14, 1.52, 37.54], [5.51, 0.87, 37.54], [5.99, 5.15, 35.97], [5.38, 2.0, 35.97], [7.36, 6.6, 35.98], [6.81, 3.39, 35.98], [7.24, 0.13, 34.43], [4.14, 7.01, 34.4], [1.15, 1.52, 34.37], [5.51, 0.86, 34.38], [5.96, 5.12, 32.79], [5.35, 2.0, 32.8], [7.38, 6.58, 32.85], [6.78, 3.38, 32.88], [7.23, 0.31, 31.52], [4.37, 6.92, 31.42], [1.08, 1.54, 31.19], [5.53, 0.82, 31.2]], "relaxed_positions_A": [[7.34, 5.63, 7.49], [5.76, 5.65, 8.82], [1.55, 5.61, 8.75], [3.64, 5.62, 9.52], [5.79, 0.14, 9.85], [5.8, 3.64, 9.81], [1.54, 0.11, 9.75], [1.53, 3.6, 9.77], [7.4, 5.63, 10.4], [3.73, 3.89, 11.07], [3.46, 7.41, 11.02], [7.41, 3.69, 10.93], [7.36, 0.06, 10.94], [7.43, 1.88, 11.71], [1.55, 7.33, 12.31], [1.43, 4.0, 12.34], [6.2, 7.24, 12.45], [5.97, 3.97, 12.36], [3.72, 1.88, 12.12], [3.73, 5.66, 12.38], [1.72, 1.89, 13.41], [5.71, 1.87, 13.41], [1.94, 5.66, 13.77], [5.48, 5.61, 13.8], [0.0, 1.88, 14.79], [0.0, 5.63, 14.85], [2.26, 0.24, 14.92], [2.26, 3.52, 14.92], [5.17, 0.24, 14.92], [5.17, 3.52, 14.92], [3.71, 5.63, 15.52], [0.0, 3.76, 16.22], [0.0, 0.0, 16.22], [3.71, 3.76, 16.22], [3.71, 0.0, 16.22], [3.71, 1.88, 16.92], [5.17, 7.27, 17.52], [5.17, 3.99, 17.52], [2.26, 7.27, 17.52], [2.26, 3.99, 17.52], [0.0, 1.88, 17.59], [0.0, 5.63, 17.65], [5.44, 1.88, 18.66], [1.99, 1.88, 18.66], [5.7, 5.63, 19.05], [1.72, 5.63, 19.05], [3.71, 1.88, 20.06], [3.71, 5.63, 20.13], [5.97, 0.24, 20.19], [5.97, 3.52, 20.19], [1.46, 0.24, 20.19], [1.46, 3.52, 20.19], [0.0, 5.63, 20.79], [3.71, 3.76, 21.49], [3.71, 0.0, 21.49], [0.0, 3.76, 21.49], [0.0, 0.0, 21.49], [0.0, 1.88, 22.19], [1.46, 7.27, 22.8], [1.46, 3.99, 22.8], [5.97, 7.27, 22.8], [5.97, 3.99, 22.8], [3.71, 1.88, 22.86], [3.71, 5.63, 22.92], [1.76, 1.87, 23.9], [5.66, 1.9, 23.95], [2.0, 5.61, 24.33], [5.43, 5.65, 24.35], [0.03, 1.95, 25.34], [0.0, 5.65, 25.58], [2.19, 0.21, 25.44], [2.53, 3.48, 25.25], [5.16, 0.26, 25.54], [5.22, 3.57, 25.42], [3.69, 5.66, 26.08], [7.19, 3.68, 26.72], [0.19, 0.15, 26.61], [3.66, 3.79, 26.81], [3.71, 7.45, 26.89], [3.69, 1.88, 27.4], [4.99, 7.29, 28.26], [5.26, 3.91, 27.95], [2.06, 7.43, 28.03], [2.01, 3.89, 27.82], [7.32, 1.87, 28.16], [5.32, 1.86, 29.09], [1.94, 1.94, 29.02], [3.63, 2.71, 30.17], [2.48, 1.37, 48.51], [1.64, 5.98, 48.51], [3.61, 2.81, 48.68], [3.07, 7.13, 48.68], [3.49, 3.9, 47.17], [0.43, 3.24, 47.17], [4.85, 5.27, 47.15], [1.78, 4.62, 47.15], [2.28, 1.4, 45.55], [1.67, 5.77, 45.55], [3.64, 2.86, 45.57], [3.11, 7.15, 45.57], [3.52, 3.89, 44.0], [0.43, 3.26, 43.99], [4.85, 5.28, 44.0], [1.79, 4.62, 44.0], [2.27, 1.4, 42.43], [1.68, 5.77, 42.43], [3.64, 2.84, 42.43], [3.1, 7.16, 42.43], [3.52, 3.89, 40.85], [0.43, 3.27, 40.85], [4.86, 5.28, 40.85], [1.8, 4.63, 40.85], [2.27, 1.4, 39.28], [1.68, 5.77, 39.28], [3.64, 2.84, 39.28], [3.1, 7.16, 39.28], [3.52, 3.89, 37.71], [0.43, 3.27, 37.71], [4.86, 5.28, 37.71], [1.8, 4.63, 37.71], [2.28, 1.41, 36.12], [1.68, 5.76, 36.13], [3.65, 2.85, 36.14], [3.11, 7.16, 36.13], [3.52, 3.9, 34.56], [0.43, 3.26, 34.6], [4.86, 5.28, 34.57], [1.79, 4.63, 34.56], [2.32, 1.41, 32.93], [1.7, 5.75, 32.93], [3.65, 2.85, 33.01], [3.12, 7.17, 32.94], [3.52, 3.94, 31.39], [0.62, 3.28, 31.72], [4.85, 5.22, 31.43], [1.78, 4.59, 31.44], [6.2, 5.13, 48.51], [5.36, 2.22, 48.51], [7.33, 6.57, 48.68], [6.78, 3.38, 48.68], [7.21, 0.14, 47.17], [4.15, 7.0, 47.17], [1.13, 1.51, 47.15], [5.49, 0.86, 47.15], [5.99, 5.15, 45.55], [5.39, 2.01, 45.55], [7.36, 6.61, 45.57], [6.83, 3.4, 45.57], [7.23, 0.14, 44.0], [4.14, 7.02, 43.99], [1.13, 1.52, 44.0], [5.5, 0.87, 44.0], [5.99, 5.16, 42.43], [5.39, 2.01, 42.43], [7.36, 6.6, 42.43], [6.82, 3.41, 42.43], [7.23, 0.13, 40.85], [4.14, 7.02, 40.85], [1.14, 1.52, 40.85], [5.51, 0.87, 40.85], [5.99, 5.16, 39.28], [5.39, 2.01, 39.28], [7.36, 6.6, 39.28], [6.82, 3.41, 39.28], [7.23, 0.13, 37.71], [4.14, 7.02, 37.71], [1.14, 1.52, 37.71], [5.51, 0.87, 37.71], [5.99, 5.16, 36.13], [5.39, 2.0, 36.12], [7.37, 6.6, 36.14], [6.82, 3.4, 36.14], [7.24, 0.13, 34.59], [4.14, 7.02, 34.56], [1.15, 1.52, 34.53], [5.51, 0.86, 34.54], [5.97, 5.13, 32.95], [5.35, 2.0, 32.94], [7.39, 6.59, 33.01], [6.79, 3.38, 33.03], [7.23, 0.29, 31.66], [4.37, 6.92, 31.58], [1.08, 1.54, 31.34], [5.53, 0.81, 31.35]], "largest_force_eV_per_A": 0.063}, "notes_on_the_results": {"warnings": ["Gd₃NbO₇'s bare levels, and so the dipole, are those of its partly filled plane, and may be far from a real surface's. So may the line-up, where the crystals hardly bond."]}, "run_times": ["structure search with the learned potential PET-MAD and D3 (184 atoms): 594 s on 16 vCPUs (AMD EPYC).", "r²SCAN+rVV10 potentials and edges of a bulk crystal in our DFT code (22 atoms): 8 s on 16 vCPUs (AMD EPYC).", "HSE06 band edges of a bulk crystal in our DFT code (22 atoms): 48 s on 60 vCPUs (AMD EPYC).", "r²SCAN+rVV10 potentials and edges of a bulk crystal in our DFT code (8 atoms): 5 s on 16 vCPUs (AMD EPYC).", "HSE06 band edges of a bulk crystal in our DFT code (8 atoms): 7 s on 16 vCPUs (AMD EPYC).", "r²SCAN+rVV10 relaxation of a slab in our DFT code, 3 runs (88 to 184 atoms): 233 to 4,123 s each on 16 vCPUs (Intel Xeon).", "r²SCAN+rVV10 single point of a slab in our DFT code, 3 runs (88 to 184 atoms): 229 to 1,544 s each on 16 vCPUs (Intel Xeon).", "r²SCAN+rVV10 relaxation of a slab in our DFT code, 2 runs (96 atoms): 45 to 79 s each on 16 vCPUs (Intel Xeon).", "r²SCAN+rVV10 single point of a slab in our DFT code, 2 runs (96 atoms): 107 to 109 s each on 16 vCPUs (Intel Xeon)."]}